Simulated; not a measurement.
{"formula": "LaIrF7", "space_group": "P2_1/c", "property": "a calculation that gave no result", "of": {"calculation": "the dielectric response"}, "method": {"name": "the dielectric response, for the crystal as relaxed in r²SCAN", "program": "dft"}, "notes": ["Perturbation theory here doesn't take r²SCAN with spin. So this calculation moves atoms for the vibrations and the Born charges, and takes the electronic permittivity from HSE06, or failing that from PBEsol. It also repeats the whole in PBEsol, for comparison.", "The remaining notes are on the crystal's structure and ground state.", "With spin–orbit coupling a gap in r²SCAN is usually too narrow, so it needn't be nearer the real one than the gap without.", "The magnetic orders were compared without spin–orbit coupling, which is strong on Ir, and can change which is lowest.", "r²SCAN can choose the wrong magnetic order, or give one to a crystal that really has none."], "caution": "The crystal's structure or ground state is in some doubt; see the notes after the results.", "structure": {"cell": {"a": 9.299, "b": 5.6, "c": 12.555, "beta": 118.55}, "sites": [["La", "4e", 0.1906, 0.2463, 0.2663], ["Ir", "4e", 0.2725, 0.7454, 0.0429], ["F", "4e", 0.0379, 0.7424, 0.9513], ["F", "4e", 0.0395, 0.6046, 0.7323], ["F", "4e", 0.2575, 0.5566, 0.1699], ["F", "4e", 0.2683, 0.0301, 0.1267], ["F", "4e", 0.2901, 0.5617, 0.4178], ["F", "4e", 0.2814, 0.0433, 0.4625], ["F", "4e", 0.4927, 0.2342, 0.3639]], "relaxed_in": "r²SCAN", "starting_structure": "a guess, made by putting other elements into another crystal's structure, and relaxing or resizing it with learned potentials"}, "ground_state": {"method": "r²SCAN", "program": "dft", "energy_above_hull_meV_per_atom": 0, "magnetic_order": "antiferromagnetic", "kind_of_order_is_decided_in_this_method": false}, "notes_on_the_results": {"notes": ["It was stopped before it finished.", "The remaining notes are on the crystal's structure and ground state.", "The magnetic order is undecided, since the lowest states are too close to rank with confidence.", "The gap depends on the order: in r²SCAN and on the same k-points, another state, with a net moment of 0.5 μB per formula unit, has a gap that is 0.11 eV narrower.", "The ground state's band edges weren't searched for again with spin–orbit coupling, so its gap with that may be too wide.", "Without a U, the gap in r²SCAN of a compound with moments on an open d shell can be several times too narrow."]}, "run_times": {"this_calculation": ["r²SCAN finite-difference Γ-point phonons with their ground state, unfinished (36 atoms, 72 k-points, spin-polarised): 6.4 h on 16 vCPUs (Intel Xeon)."]}}